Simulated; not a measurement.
{"series": "Core-level shifts of the host's atoms around a guest on a site of S next to a vacancy of S in bulk 2H-MoS₂", "what_changes": "the guest and the charge, and with them at times the shape or the kind of site", "about": "These values are gathered from the members' own records, and the series may have further members that aren't given here. A pair of members is compared in the methods that have both. The methods disagree on it if two put it in opposite orders, each by more than any stated margin, and it's otherwise too close to tell if one is within that margin. Signs are counted likewise. A percentage is null where the mean size is within the margin. Agreement between methods doesn't show that they're right.", "quantities": [{"quantity": "the Mo 3d shift of the defect's own Mo, or else of the one whose bonds it changes most, or if our count of bonds finds none, of the one within 5.5 Å that has the largest initial-state shift, against its own site in the perfect crystal (or, if it's on none, the mean of the sites), in eV", "methods_and_checks": ["Each is a ΔSCF shift in VASP, with a whole core hole, on r²SCAN's structure in a cell of 120 sites, and is positive for a higher binding energy. A small v is a vacancy. This method missed its lab check: r²SCAN's shifts of hosts' atoms were a mean 56% off those measured for the same bonds at surfaces, at interfaces and in films, mostly too large at charged defects and too small at neutral ones, and its shifts of guests were 89% off. That of Si–H in silicon had the wrong sign, and no metal's line was checked. In our test on one pair of gas molecules, the frozen core of this PAW file for Mo made the Mo 3d shift 7% larger than all-electron ΔSCF's in PySCF."], "members": [{"member": "C_S–v_S(0)", "note": "The Mo is on or near a site of its own, 2.0 Å from the nearest part of the defect, and has 1 C at 1.96 Å and 4 S at 2.38 Å.", "r²SCAN": -0.19, "HSE06": -0.15, "PBEsol": -0.21}, {"member": "O_S–v_S(0)", "note": "The Mo is on or near a site of its own, 2.0 Å from the nearest part of the defect, and has 1 O at 2.04 Å and 4 S at 2.39 to 2.40 Å. With the hole the lowest empty level lies only 0.16 eV in PBEsol above the highest filled one, at this k-point. So some charge may have fallen towards that hole, or another final state may lie close by, and this shift is less sure.", "r²SCAN": 0.08, "HSE06": 0.12, "PBEsol": 0.07}, {"member": "P_S–v_S(-1)", "note": "The Mo is on or near a site of its own, 2.4 Å from the nearest part of the defect, and has 4 S at 2.37 to 2.39 Å and 1 P at 2.40 Å.", "r²SCAN": -0.79, "HSE06": -0.79, "PBEsol": -0.77}, {"member": "Se_S–v_S(0)", "note": "The Mo is on or near a site of its own, 2.4 Å from the nearest part of the defect, and has 4 S at 2.36 to 2.39 Å and 1 Se at 2.51 Å.", "r²SCAN": -0.21, "HSE06": -0.19, "PBEsol": -0.21}], "agreement": {"margin": 0.1, "all methods": {"on_each_member's_sign": {"agree": 3, "disagree": 0, "too_close_to_tell": 1}, "on_each_pair's_order": {"agree": 5, "disagree": 0, "too_close_to_tell": 1}}, "HSE06 against r²SCAN": {"on_each_member's_sign": {"agree": 3, "disagree": 0, "too_close_to_tell": 1}, "on_each_pair's_order": {"agree": 5, "disagree": 0, "too_close_to_tell": 1}, "mean_difference": 0.025, "mean_absolute_difference_as_percent_of_the_mean_size": 7.9, "mean_absolute_difference_in_changes_between_members_as_percent_of_their_mean_size": 5.3}, "PBEsol against r²SCAN": {"on_each_member's_sign": {"agree": 3, "disagree": 0, "too_close_to_tell": 1}, "on_each_pair's_order": {"agree": 5, "disagree": 0, "too_close_to_tell": 1}, "mean_difference": -0.0025, "mean_absolute_difference_as_percent_of_the_mean_size": 3.9, "mean_absolute_difference_in_changes_between_members_as_percent_of_their_mean_size": 4.9}}}, {"quantity": "the S 2p shift of any S that is bonded to H, or else of the defect's own S, or else of the one whose bonds it changes most, or if our count of bonds finds none, of the one within 5.5 Å that has the largest initial-state shift, against its own site in the perfect crystal (or, if it's on none, the mean of the sites), in eV", "methods_and_checks": ["Each is a ΔSCF shift in VASP, with a whole core hole, on r²SCAN's structure in a cell of 120 sites, and is positive for a higher binding energy. A small v is a vacancy. This method missed its lab check: r²SCAN's shifts of hosts' atoms were a mean 56% off those measured for the same bonds at surfaces, at interfaces and in films, mostly too large at charged defects and too small at neutral ones, and its shifts of guests were 89% off. That of Si–H in silicon had the wrong sign, and no metal's line was checked. In our tests on a few gas molecules, the frozen core of this PAW file for S made S 2p shifts about 6% larger than all-electron ΔSCF's in PySCF."], "members": [{"member": "C_S–v_S(0)", "note": "The S is on or near a site of its own, 3.3 Å from the nearest part of the defect, and has 3 Mo at 2.38 to 2.42 Å. It was chosen for its initial-state shift.", "r²SCAN": 0.03, "HSE06": 0.04, "PBEsol": 0.02}, {"member": "N_S–v_S(+1)", "note": "The S is on or near a site of its own, 3.3 Å from the nearest part of the defect, and has 3 Mo at 2.37 to 2.42 Å. It was chosen for its initial-state shift. With the hole the lowest empty level lies only 0.19 eV in r²SCAN and 0.13 eV in PBEsol above the highest filled one, at this k-point. So some charge may have fallen towards that hole, or another final state may lie close by, and this shift is less sure.", "r²SCAN": 0.47, "HSE06": 0.51, "PBEsol": 0.44}, {"member": "O_S–v_S(0)", "note": "The S is on or near a site of its own, 3.1 Å from the nearest part of the defect, and has 3 Mo at 2.40 to 2.43 Å. It was chosen for its initial-state shift.", "r²SCAN": 0.01, "HSE06": 0.02, "PBEsol": 0.01}, {"member": "P_S–v_S(-1)", "note": "The S is on or near a site of its own, 3.2 Å from the nearest part of the defect, and has 3 Mo at 2.36 to 2.37 Å. It was chosen for its initial-state shift.", "r²SCAN": -0.51, "HSE06": -0.52, "PBEsol": -0.5}, {"member": "Se_S–v_S(0)", "note": "The S is on or near a site of its own, 3.2 Å from the nearest part of the defect, and has 3 Mo at 2.36 to 2.37 Å. It was chosen for its initial-state shift.", "r²SCAN": -0.07, "HSE06": -0.06, "PBEsol": -0.08}], "agreement": {"margin": 0.1, "all methods": {"on_each_member's_sign": {"agree": 2, "disagree": 0, "too_close_to_tell": 3}, "on_each_pair's_order": {"agree": 7, "disagree": 0, "too_close_to_tell": 3}}, "HSE06 against r²SCAN": {"on_each_member's_sign": {"agree": 2, "disagree": 0, "too_close_to_tell": 3}, "on_each_pair's_order": {"agree": 7, "disagree": 0, "too_close_to_tell": 3}, "mean_difference": 0.012, "mean_absolute_difference_as_percent_of_the_mean_size": 7.3, "mean_absolute_difference_in_changes_between_members_as_percent_of_their_mean_size": 4.9}, "PBEsol against r²SCAN": {"on_each_member's_sign": {"agree": 2, "disagree": 0, "too_close_to_tell": 3}, "on_each_pair's_order": {"agree": 7, "disagree": 0, "too_close_to_tell": 3}, "mean_difference": -0.008, "mean_absolute_difference_as_percent_of_the_mean_size": 5.5, "mean_absolute_difference_in_changes_between_members_as_percent_of_their_mean_size": 4.4}}}]}